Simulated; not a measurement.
{"series": "Ordered monolayers: R–NH₂ → RNH₂*; bare TiN(100); 3.74 molecules per nm²", "what_changes": "the tail", "about": "These values are gathered from the members' own records, and the series may have further members that aren't given here. A pair of members is compared in the methods that have both. The methods disagree on it if two put it in opposite orders, each by more than any stated margin, and it's otherwise too close to tell if one is within that margin. Signs are counted likewise. A percentage is null where the mean size is within the margin. Agreement between methods doesn't show that they're right.", "quantities": [{"quantity": "the energy of the equation, per molecule, in eV", "methods_and_checks": ["Plane-wave PAW DFT in VASP 6.6.1, at 0 K with no vibrations. rev-vdW-DF2 relaxed the structures, and r²SCAN+rVV10, optB88-vdW and BEEF-vdW are single points on those. These calculations missed our marks against measured monolayers, as their changes of work function are off by 69 to 87%, mostly too negative, and their energies are unchecked. A second, harder search of 55 random layers found a packing over 0.1 eV lower for 3 of them, by up to 0.3 eV (16%). It moved their changes of work function, which depend strongly on the packing, by about 0.14 eV (12%) on average, and by up to 1.6 eV."], "members": [{"member": "R = butyl", "rev-vdW-DF2": -1.11, "r²SCAN+rVV10": -1.23, "optB88-vdW": -1.29, "BEEF-vdW": -0.74}, {"member": "R = phenyl", "rev-vdW-DF2": -1.11, "r²SCAN+rVV10": -1.23, "optB88-vdW": -1.29, "BEEF-vdW": -0.75}, {"member": "R = octyl", "rev-vdW-DF2": -1.42, "r²SCAN+rVV10": -1.59, "optB88-vdW": -1.74, "BEEF-vdW": -0.85}, {"member": "R = 1H,1H,2H,2H-perfluorodecyl", "rev-vdW-DF2": -1.52, "r²SCAN+rVV10": -1.78, "optB88-vdW": -2.04, "BEEF-vdW": -1.45}, {"member": "R = dodecyl", "rev-vdW-DF2": -1.73, "r²SCAN+rVV10": -1.93, "optB88-vdW": -2.2, "BEEF-vdW": -0.99}, {"member": "R = octadecyl", "rev-vdW-DF2": -2.31, "r²SCAN+rVV10": -2.46, "optB88-vdW": -2.98, "BEEF-vdW": -1.65}], "agreement": {"margin": 0.1, "all methods": {"on_each_member's_sign": {"agree": 6, "disagree": 0}, "on_each_pair's_order": {"agree": 11, "disagree": 1, "too_close_to_tell": 3}}, "r²SCAN+rVV10 against rev-vdW-DF2": {"on_each_member's_sign": {"agree": 6, "disagree": 0}, "on_each_pair's_order": {"agree": 13, "disagree": 0, "too_close_to_tell": 2}, "mean_absolute_difference_as_percent_of_the_mean_size": 11.1, "mean_absolute_difference_in_changes_between_members_as_percent_of_their_mean_size": 12.1}, "optB88-vdW against rev-vdW-DF2": {"on_each_member's_sign": {"agree": 6, "disagree": 0}, "on_each_pair's_order": {"agree": 13, "disagree": 0, "too_close_to_tell": 2}, "mean_difference": -0.39, "mean_absolute_difference_as_percent_of_the_mean_size": 25.4, "mean_absolute_difference_in_changes_between_members_as_percent_of_their_mean_size": 45.5}, "BEEF-vdW against rev-vdW-DF2": {"on_each_member's_sign": {"agree": 6, "disagree": 0}, "on_each_pair's_order": {"agree": 11, "disagree": 1, "too_close_to_tell": 3}, "mean_difference": 0.462, "mean_absolute_difference_as_percent_of_the_mean_size": 30.1, "mean_absolute_difference_in_changes_between_members_as_percent_of_their_mean_size": 55.9}}}, {"quantity": "the change of work function, in eV"}]}